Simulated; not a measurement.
{"material": "I4/mmm In(101) on P-3m1 GeSb₄Te₇(0001)", "family": "metals on semiconductors and insulators", "design": {"substrate": "GeSb4Te7", "film": "In", "fit": 1}, "method": "Our DFT code. r²SCAN+rVV10 with PAW at 480 eV and a dipole correction, on two stoichiometric slabs that meet at one interface, in vacuum. A metal's slab is about 12 Å thick, and another's about 18 to 22 Å, or less in the densest crystals. The learned potential PET-MAD, with D3, thins the strained film, relaxes each slab's far face, and searches the placings of a few stored endings. It moves a magnetic metal, and some other magnets, only as a whole, and those thin as a usual metal does. For up to three pairs of endings, DFT then relaxes up to 6 Å on each side of the interface, with the rest of the film rigid, and the same atoms of each slab alone. The values are those of the pair with the highest work of separation less the cost of its two cuts, which is the potential's less what the bare slabs gain in DFT. Band edges are the unstrained bulk crystals' in HSE06, plus spin–orbit shifts from r²SCAN in VASP where an element is as heavy as Cu (in a magnet, only with Se, Br, Te or I). They are lined up by the atoms' potentials in each slab's middle, and followed to the interface along any field there. Where a metal's carriers enter r²SCAN's own bands, they are read just behind the relaxed atoms. The crystals were relaxed once beforehand in VASP's r²SCAN+rVV10, and PET-MAD ranked their faces.", "check_against_measurements": {"summary": "The barriers were compared with published measurements on 249 pairs, whatever face was measured and with a pair's two barriers related by its measured gap, and were 0.45 eV off for electrons and 0.53 for holes (root mean square), with the largest misses on wide gaps. Their differences between two substrates under one metal beat predicting none, though for electrons only narrowly without the gaps of over 5 eV, but those between two metals on one substrate didn't: they were 0.44 eV off against 0.38, though 70% of those measured at 0.2 eV or more had the right sign. The works were compared with those of 62 pairs, mostly from liquid drops on ceramics or glass and then raised by 28% (the median by which the solid metals' calculated surface energies exceed their liquids' measured surface tensions), and were 0.76 J/m² too high on average, most of all on nitrides, SiC and diamond, and their differences were worse than predicting none (1.04 against 0.54 J/m²). The dipole is unchecked. Where two metals' barriers were calculated to differ by 0.65 eV or more, the measured difference was typically a third of that, so a ranking of metals is the calculation's, and may not hold in real contacts. The 25 electron barriers that were calculated at 0.6 eV or less, with 1.5 eV or more for holes, were 0.5 eV too low on average. About a fifth of the library was added after this comparison: most of its magnets, ordered alloys and semimetals, every crystal of over 24 atoms, and those with Pr, Nd or a noble gas. Eleven electron barriers with those metals, seven of them Cr's, were then 0.77 eV off, or 0.43 without Cr on BN, which was 2.2 eV too low. Three more were stopped unfinished.", "properties": {"electron barrier": {"bar": "missed, with an error in a change of substrate of 0.63 eV, against a bar of 0.40 and 1.31 for predicting no change", "least_change_taken_as_resolved": "0.65 eV"}, "hole barrier": {"bar": "missed, with an error in a change of substrate of 0.80 eV, against a bar of 0.40 and 1.71 for predicting no change", "least_change_taken_as_resolved": "0.8 eV"}}, "failed": {"a barrier's change between two metals on one substrate": "an error of 0.44 eV, against a bar of 0.40 and 0.38 for predicting no change", "work of separation": "an error in a change of 1.04 J/m², against a bar of 0.45 and 0.54 for predicting no change"}}, "known_limit": "Against measurements of liquid metals on crystals with a gap, this method's works of separation did worse than predicting no change. They are those of ideal, clean faces, and can be many times the measured ones, above all on diamond, SiC and nitrides.", "no_result": "The band edges of bulk GeSb₄Te₇ couldn't be calculated, so no DFT was run on the interface. The electrons did not reach self-consistency.", "run_times": ["structure search with the learned potential PET-MAD and D3 (83 atoms): 87 s on 16 vCPUs (AMD EPYC).", "r²SCAN+rVV10 potentials and edges of a bulk crystal in our DFT code (12 atoms): 17 s on 16 vCPUs (AMD EPYC).", "HSE06 band edges of a bulk crystal in our DFT code (12 atoms): 36 s on 16 vCPUs (AMD EPYC).", "a step, with no result: 393 s on 16 vCPUs (AMD EPYC)."]}